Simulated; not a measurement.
{"material": "amorphous Al₅₉Si₄₁ oxynitride with 39% N", "family": "silicate, aluminate and oxynitride glasses", "design": {"Al": 59, "Mg": 0, "Sr": 0, "La": 0, "Y": 0, "Sc": 0, "Ta": 0, "Ti": 0, "nitrogen": 39}, "nominal_atomic_percent": {"Al": 24.31, "Si": 16.89, "O": 35.86, "N": 22.93}, "method": "One small cell of this glass, which a learned potential quenched from the melt. r²SCAN in the DFT code relaxed the atoms without spin, in a cell whose volume the potential had set, and HSE06 was run on the result. A gap lies between a cell's highest filled and lowest empty levels at Γ, so tail and defect states count. The formation energy is from the elements' crystals and O₂ and N₂ molecules, with no correction. The quench is many orders of magnitude faster than any real melt's, and the glass has no hydrogen or pores, so a deposited film may be denser or lighter. This composition may crystallise, unmix or lose nitrogen when it is really melted.", "check_against_measurements": "None of these values has been checked against measurements.", "atoms_in_the_cell": {"Al": 20, "N": 18, "O": 29, "Si": 13}, "shows_crystalline_order": false, "formation_energy_ev_per_atom": -2.268, "r2scan_gap_ev": 3.168, "hse06_gap_ev": 4.043, "relaxation": {"converged": true, "steps": 5, "energy_change_ev": -0.069, "largest_force_left_ev_per_angstrom": 0.048}, "structure_from_the_learned_potential": {"cubic_cell_side_angstrom": 9.775, "positions_angstrom": {"Al": [[1.986, 0.636, 5.936], [7.601, 1.484, 1.242], [6.953, 7.333, 7.116], [0.089, 0.757, 3.349], [8.768, 1.806, 5.7], [9.736, 5.813, 6.338], [1.951, 8.301, 8.281], [2.794, 7.403, 5.356], [5.703, 3.883, 2.185], [8.309, 8.217, 1.806], [3.353, 3.089, 4.669], [3.313, 1.654, 8.659], [4.341, 9.483, 6.97], [5.804, 7.635, 9.598], [2.789, 5.614, 7.926], [6.118, 1.471, 3.979], [1.566, 7.093, 0.83], [5.74, 2.93, 6.525], [8.806, 6.701, 9.334], [0.136, 3.957, 3.782]], "N": [[4.659, 4.147, 5.552], [7.859, 7.305, 3.325], [6.343, 5.0, 3.516], [9.377, 2.927, 7.065], [2.51, 6.199, 2.0], [8.658, 2.619, 0.239], [4.285, 1.61, 4.051], [7.936, 8.44, 5.919], [3.99, 6.61, 4.147], [4.936, 1.463, 7.604], [6.766, 3.689, 7.876], [2.126, 2.408, 5.875], [0.255, 0.246, 5.212], [5.918, 9.339, 4.115], [3.318, 9.19, 5.396], [3.469, 8.895, 2.628], [5.758, 8.728, 7.992], [8.927, 4.67, 2.41]], "O": [[8.504, 0.193, 2.238], [1.919, 4.086, 3.765], [3.936, 3.871, 2.315], [8.975, 5.137, 4.857], [1.688, 6.579, 8.944], [4.898, 7.201, 1.23], [7.489, 7.741, 0.28], [2.073, 2.853, 8.48], [0.848, 7.273, 5.562], [1.307, 3.841, 1.266], [6.063, 4.435, 0.595], [6.592, 2.3, 2.469], [9.686, 7.472, 0.983], [2.176, 8.706, 0.315], [7.705, 1.184, 7.854], [0.393, 8.728, 7.6], [6.137, 6.284, 8.441], [6.452, 0.631, 0.236], [3.117, 7.216, 7.116], [6.187, 6.74, 5.538], [9.342, 2.33, 4.027], [3.448, 1.127, 0.533], [2.702, 0.117, 7.746], [4.148, 4.714, 8.504], [1.437, 4.893, 6.899], [9.228, 5.06, 9.496], [6.984, 2.088, 5.408], [8.605, 6.527, 7.533], [1.419, 0.713, 2.28]], "Si": [[9.593, 8.603, 6.077], [5.23, 5.518, 4.708], [3.841, 7.182, 2.494], [9.438, 4.018, 0.916], [6.968, 8.084, 4.579], [7.929, 5.581, 3.428], [8.18, 2.776, 8.329], [1.294, 3.184, 7.108], [4.201, 9.694, 3.98], [6.266, 0.596, 8.406], [5.765, 4.696, 8.821], [2.465, 4.521, 2.219], [2.65, 0.088, 1.45]]}}, "structure_relaxed_by_dft": {"cubic_cell_side_angstrom": 9.775, "positions_angstrom": {"Al": [[1.967, 0.631, 5.921], [7.581, 1.48, 1.248], [6.946, 7.316, 7.109], [0.081, 0.769, 3.342], [8.763, 1.81, 5.702], [9.735, 5.825, 6.32], [1.95, 8.319, 8.288], [2.812, 7.404, 5.363], [5.704, 3.88, 2.176], [8.312, 8.206, 1.808], [3.344, 3.088, 4.677], [3.32, 1.671, 8.667], [4.342, 9.495, 6.973], [5.816, 7.639, 9.6], [2.787, 5.603, 7.936], [6.111, 1.471, 3.979], [1.569, 7.078, 0.824], [5.735, 2.926, 6.534], [8.822, 6.691, 9.327], [0.138, 3.964, 3.784]], "N": [[4.639, 4.155, 5.57], [7.843, 7.295, 3.319], [6.338, 4.986, 3.522], [9.383, 2.889, 7.089], [2.553, 6.19, 1.958], [8.639, 2.619, 0.253], [4.284, 1.618, 4.061], [7.937, 8.422, 5.917], [4.004, 6.621, 4.137], [4.939, 1.459, 7.6], [6.748, 3.66, 7.91], [2.098, 2.402, 5.856], [0.246, 0.239, 5.195], [5.912, 9.344, 4.139], [3.313, 9.202, 5.397], [3.462, 8.904, 2.63], [5.768, 8.737, 7.987], [8.934, 4.663, 2.407]], "O": [[8.49, 0.186, 2.244], [1.924, 4.102, 3.748], [3.943, 3.856, 2.297], [8.973, 5.128, 4.859], [1.667, 6.592, 8.928], [4.94, 7.227, 1.254], [7.508, 7.75, 0.264], [2.088, 2.882, 8.469], [0.851, 7.273, 5.545], [1.315, 3.842, 1.251], [6.092, 4.475, 0.614], [6.589, 2.298, 2.472], [9.69, 7.445, 1.002], [2.167, 8.703, 0.328], [7.702, 1.168, 7.862], [0.402, 8.751, 7.579], [6.152, 6.281, 8.444], [6.418, 0.636, 0.248], [3.122, 7.2, 7.119], [6.187, 6.734, 5.528], [9.334, 2.335, 4.019], [3.44, 1.149, 0.539], [2.703, 0.127, 7.754], [4.156, 4.728, 8.539], [1.429, 4.887, 6.89], [9.247, 5.054, 9.497], [6.985, 2.084, 5.406], [8.609, 6.524, 7.533], [1.412, 0.735, 2.274]], "Si": [[9.592, 8.601, 6.064], [5.218, 5.508, 4.706], [3.85, 7.199, 2.484], [9.446, 4.008, 0.914], [6.956, 8.075, 4.573], [7.92, 5.57, 3.417], [8.174, 2.749, 8.344], [1.289, 3.178, 7.102], [4.2, 9.703, 3.985], [6.263, 0.599, 8.417], [5.774, 4.7, 8.842], [2.482, 4.513, 2.197], [2.65, 0.096, 1.452]]}}, "run_times": ["a learned potential's quench at 7 K/ps in LAMMPS, 4 melts to a run, 4 runs (398 atoms): 4,699 to 4,838 s each on 4 vCPUs (AMD EPYC).", "a learned potential's quench of 6 small cells in LAMMPS (80 atoms): 304 s on 4 vCPUs (AMD EPYC).", "r²SCAN relaxation, 6 runs (78 to 80 atoms): 16 to 49 s each on 16 vCPUs (AMD EPYC, Intel Xeon).", "r²SCAN single point, 6 runs (78 to 80 atoms): 6 to 10 s each on 16 vCPUs (AMD EPYC, Intel Xeon).", "HSE06 single point, 6 runs (78 to 80 atoms): 19 to 32 s each on 16 vCPUs (AMD EPYC, Intel Xeon)."]}